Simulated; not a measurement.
{"formula": "Fr3Pt2O4", "space_group": "Cmcm", "property": "orbital make-up of the electronic states", "method": {"name": "r²SCAN, with Löwdin's projections of the states", "program": "our DFT code", "known_error": "In our tests on 61 crystals, our DFT code and VASP agreed within 0.05 eV on a centre and 1 point on a share nine times in ten, but another choice of orbitals often changes a share by 10 to 60% of itself, and typically moves a centre by 0.1 eV, or by 0.3 for an early metal's d and 0.7 for a metal's p."}, "notes": ["Our DFT code projects the states on free atoms' orbitals, made orthogonal by Löwdin's method, and our own script averages over energy, so counts and shares are approximate.", "A shell's centre is the mean energy of the middle 80% of its filled states, over all its element's atoms, and its marks are the means around their 10% and 90% points. Its count includes its share of the bonds, so a formally empty shell has one too.", "What a shell has below the lowest energy that is counted, as in the 2s bands of N, O and F, is left out, so its count can be short.", "Energies are from the valence-band top, and states are counted down to −12 eV. A shell may have gaps between its marks, so its centre is a mean and needn't be a level. Weight in a distant band can pull a mark far out, and the centre too.", "The shares of the highest filled and the lowest empty state are means over any states that are degenerate with them. Those within 0.3 eV can differ, since a flatter band nearby can outweigh that state.", "The rest of the states lies in shells that aren't named, such as most elements' outer s, or in no orbital, as between the atoms. Most metals' empty p shells aren't projected on, so their neighbours' counts and shares take in part of that weight.", "These states are calculated without spin–orbit coupling, which would split Pt 5d, and could mix or swap the make-up of the band edges.", "The remaining notes are on the crystal's structure and ground state.", "Nearly all the compounds of Fr from which the hull is built are copies of like elements' compounds, so a missing competing phase is likelier than usual.", "The ground state's band edges weren't searched for again with spin–orbit coupling, so its gap with that may be too wide. The ground state's two gaps alone don't show whether spin–orbit coupling has inverted the bands.", "r²SCAN can choose the wrong magnetic order, or give one to a crystal that really has none."], "caution": "The crystal's structure or ground state is in some doubt; see the notes after the results.", "structure": {"cell": {"a": 6.53, "b": 10.669, "c": 11.993}, "sites": [["Fr", "4c", 0, 0.2904, 0.25], ["Fr", "8f", 0, 0.346, 0.5775], ["Pt", "4a", 0, 0, 0], ["Pt", "4c", 0, 0.9392, 0.25], ["O", "16h", 0.1925, 0.0622, 0.618]], "relaxed_in": "r²SCAN", "starting_structure": "a guess, made by putting other elements into another crystal's structure, with its cell estimated from like compounds, by learned potentials and a fit to DFT's volumes"}, "values": {"filled_shells": {"Pt 5d": {"electrons_per_atom": 8.2, "centre_eV": -2.78, "lower_mark_eV": -6.0, "upper_mark_eV": -0.5}, "O 2p": {"electrons_per_atom": 5.0, "centre_eV": -3.68, "lower_mark_eV": -6.5, "upper_mark_eV": -0.8}}, "shares_within_0.3_eV_of_the_valence_band_top_percent": {"Pt 5d": 48, "O 2p": 48, "the rest": 4}, "shares_within_0.3_eV_of_the_conduction_band_bottom_percent": {"O 2p": 49, "Pt 5d": 47, "the rest": 4}, "shares_of_the_highest_filled_state_percent": {"O 2p": 52, "Pt 5d": 44, "the rest": 4}, "shares_of_the_lowest_empty_state_percent": {"O 2p": 48, "Pt 5d": 48, "the rest": 5}}, "ground_state": {"method": "r²SCAN", "program": "our DFT code", "energy_above_hull_meV_per_atom": 0, "magnetic_order": "antiferromagnetic"}, "notes_on_the_results": {"notes": ["The remaining notes are on the crystal's structure and ground state.", "In its magnetic order, a distortion strains the crystal by up to 0.3% and shifts atoms by up to 0.03 Å, which is averaged out in the structure that is given.", "In r²SCAN, a gap as narrow as this crystal's is often half the real one, or less."]}, "run_times": {"this_property": ["Our DFT code, r²SCAN single point with density of states (36 atoms, 45 k-points, 225-point k-mesh for the density of states, spin-polarised): 12 min on 16 vCPUs (Intel Xeon)."]}}